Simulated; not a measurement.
{"formula": "La4Cu6MgS10", "space_group": "P-1", "property": "elastic stiffness", "method": {"name": "r²SCAN, from the stresses under strains of about 1% with the atoms relaxed, at 0 K", "program": "dft", "known_error": "In our tests of r²SCAN on semiconductors and insulators without moments, the bulk modulus was typically 6% from the measured one (167 crystals), and the shear modulus 4%, mostly too high (57)."}, "notes": ["The constants are the independent ones, in Voigt's notation, with x along a and y in the plane of a and b.", "The first three moduli are a polycrystal's, as Hill's means of Reuss's and Voigt's bounds, and they give the sound speeds and the Debye temperature. The hydrostatic bulk modulus is a single crystal's, in the limit of zero pressure. The minimum conductivity is Cahill's estimate of what vibrations alone would carry in the same solid fully disordered, at high temperature, and isn't the crystal's.", "An elastically stable crystal can still have unstable vibrations.", "The remaining notes are on the crystal's structure and ground state.", "r²SCAN puts Cu's and Ag's filled d levels too high, so such a compound's gap is typically 0.6 to 1.1 eV too narrow, and can close."], "structure": {"cell": {"a": 6.612, "b": 7.306, "c": 8.825, "alpha": 83.71, "beta": 74.27, "gamma": 90}, "sites": [["La", "2i", 0.2231, 0.4269, 0.672], ["La", "2i", 0.4409, 0.0902, 0.2529], ["Cu", "2i", 0.0577, 0.8399, 0.5503], ["Cu", "2i", 0.1666, 0.4044, 0.0735], ["Cu", "2i", 0.2795, 0.7014, 0.1556], ["Mg", "1a", 0, 0, 0], ["S", "2i", 0.0311, 0.9123, 0.2838], ["S", "2i", 0.18, 0.4067, 0.3317], ["S", "2i", 0.182, 0.6921, 0.919], ["S", "2i", 0.3697, 0.2049, 0.9259], ["S", "2i", 0.4104, 0.7707, 0.4996]], "relaxed_in": "r²SCAN", "starting_structure": "a guess, made by putting other elements into another crystal's structure, and relaxing or resizing it with learned potentials"}, "values": {"bulk_modulus_GPa": 79.2, "shear_modulus_GPa": 38.8, "young_modulus_GPa": 100, "poisson_ratio": 0.29, "elastically_stable": true, "elastic_constants_GPa": {"C11": 102, "C12": 59.0, "C13": 55.4, "C22": 151, "C23": 55.8, "C33": 130, "C44": 45.5, "C55": 35.7, "C66": 47.2, "C14": 0.9, "C15": 2.4, "C16": -2.0, "C24": 0.2, "C25": -4.4, "C26": -0.1, "C34": 3.7, "C35": 4.1, "C36": -6.0, "C45": -4.6, "C46": -3.4, "C56": 3.1}, "density_g_per_cm3": 5.22, "hydrostatic_bulk_modulus_GPa": 78.0, "bulk_modulus_bounds_GPa": [78.0, 80.5], "shear_modulus_bounds_GPa": [37.6, 39.9], "universal_anisotropy_index": 0.33, "bulk_over_shear_modulus": 2.04, "young_moduli_along_x_y_z_GPa": [68.5, 110, 94.0], "linear_compressibilities_along_x_y_z_per_TPa": [6.09, 2.75, 3.98], "longitudinal_sound_speed_km_per_s": 5.01, "transverse_sound_speed_km_per_s": 2.72, "mean_sound_speed_km_per_s": 3.04, "debye_temperature_K": 337, "minimum_lattice_thermal_conductivity_W_per_m_K": 0.81}, "ground_state": {"method": "r²SCAN", "program": "dft", "energy_above_hull_meV_per_atom": 5, "magnetic_order": "none"}, "run_times": {"this_property": ["r²SCAN relaxation in a fixed cell for the elastic constants, 13 runs (21 atoms, 48 k-points): from 20 s (3 steps) to 37 s (5 steps) on 16 vCPUs (AMD EPYC), summing to 6.8 min."]}}